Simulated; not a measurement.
{"material": "amorphous La₄₅Si₃₉Al₁₆ oxide", "family": "silicate, aluminate and oxynitride glasses", "design": {"Al": 16, "Mg": 0, "Sr": 0, "La": 45, "Y": 0, "Sc": 0, "Ta": 0, "Ti": 0, "nitrogen": 0}, "nominal_atomic_percent": {"La": 16.7, "Si": 14.47, "Al": 5.94, "O": 62.89}, "method": "One small cell of this glass, which a learned potential quenched from the melt. r²SCAN in the DFT code relaxed the atoms without spin, in a cell whose volume the potential had set, and HSE06 was run on the result. A gap lies between a cell's highest filled and lowest empty levels at Γ, so tail and defect states count. The formation energy is from the elements' crystals and O₂ and N₂ molecules, with no correction. The quench is many orders of magnitude faster than any real melt's, and the glass has no hydrogen or pores, so a deposited film may be denser or lighter. This composition may crystallise or unmix when it is really melted.", "check_against_measurements": "None of these values has been checked against measurements.", "atoms_in_the_cell": {"Al": 5, "La": 13, "O": 49, "Si": 11}, "shows_crystalline_order": false, "formation_energy_ev_per_atom": -3.365, "r2scan_gap_ev": 4.589, "hse06_gap_ev": 5.773, "relaxation": {"converged": true, "steps": 7, "energy_change_ev": -0.133, "largest_force_left_ev_per_angstrom": 0.057}, "structure_from_the_learned_potential": {"cubic_cell_side_angstrom": 10.442, "positions_angstrom": {"Al": [[1.265, 8.484, 8.443], [8.509, 5.809, 1.999], [2.492, 3.486, 4.638], [3.031, 3.541, 0.344], [2.917, 0.461, 1.659]], "La": [[5.542, 7.395, 4.473], [3.022, 7.856, 1.135], [10.39, 5.451, 9.874], [6.295, 0.412, 1.692], [9.871, 9.446, 0.729], [9.259, 2.419, 3.678], [2.597, 1.141, 8.546], [7.984, 4.434, 7.188], [9.312, 0.612, 7.691], [1.689, 7.612, 4.653], [3.997, 4.874, 7.469], [6.816, 7.437, 10.019], [5.62, 0.808, 5.782]], "O": [[8.055, 2.472, 1.679], [3.475, 0.686, 3.346], [1.34, 7.397, 9.786], [0.724, 2.115, 7.561], [6.763, 9.575, 3.956], [2.909, 3.643, 9.04], [4.274, 9.982, 0.956], [3.668, 7.776, 3.422], [0.05, 7.885, 7.272], [8.209, 8.956, 8.132], [1.771, 4.643, 0.969], [5.454, 5.009, 3.242], [7.918, 6.416, 3.558], [7.301, 1.949, 7.465], [8.919, 0.143, 2.766], [9.946, 4.732, 2.26], [5.057, 6.618, 1.138], [2.014, 4.728, 3.564], [4.875, 7.161, 8.466], [5.193, 8.98, 6.421], [1.506, 2.069, 4.278], [7.09, 5.154, 1.189], [9.298, 8.524, 4.31], [0.676, 10.031, 8.965], [1.172, 6.838, 2.322], [8.156, 7.08, 6.111], [9.158, 1.101, 10.114], [6.028, 5.114, 5.736], [2.894, 8.926, 7.899], [3.277, 0.963, 5.965], [10.405, 4.721, 7.746], [10.29, 6.135, 4.817], [4.593, 3.974, 0.985], [6.753, 2.836, 4.432], [2.685, 1.848, 0.62], [6.684, 1.935, 10.07], [8.52, 0.483, 5.335], [4.223, 3.416, 4.981], [1.578, 9.778, 1.539], [5.918, 3.895, 8.38], [7.344, 9.299, 0.655], [3.569, 6.961, 6.242], [8.691, 3.679, 9.646], [9.01, 6.982, 0.802], [4.909, 1.382, 8.106], [9.675, 3.296, 5.809], [1.451, 9.869, 4.79], [8.488, 6.42, 8.509], [1.95, 4.028, 6.21]], "Si": [[8.964, 6.969, 4.669], [1.097, 5.233, 2.364], [8.387, 9.864, 4.119], [5.674, 4.036, 4.553], [2.397, 0.7, 4.613], [4.17, 8.08, 7.316], [0.518, 3.547, 6.811], [8.265, 2.4, 0.082], [5.518, 5.122, 1.588], [8.887, 7.648, 7.505], [6.135, 2.299, 8.578]]}}, "structure_relaxed_by_dft": {"cubic_cell_side_angstrom": 10.442, "positions_angstrom": {"Al": [[1.243, 8.499, 8.42], [8.518, 5.785, 2.003], [2.515, 3.446, 4.649], [3.045, 3.528, 0.413], [2.904, 0.434, 1.692]], "La": [[5.506, 7.413, 4.471], [3.01, 7.835, 1.11], [10.44, 5.426, 9.885], [6.296, 0.392, 1.61], [9.873, 9.405, 0.723], [9.261, 2.396, 3.675], [2.599, 1.144, 8.627], [8.042, 4.463, 7.131], [9.33, 0.631, 7.659], [1.672, 7.624, 4.675], [4.016, 4.876, 7.506], [6.822, 7.339, 10.019], [5.558, 0.842, 5.781]], "O": [[8.139, 2.506, 1.641], [3.47, 0.616, 3.386], [1.277, 7.417, 9.774], [0.755, 2.145, 7.681], [6.706, 9.594, 3.935], [2.914, 3.694, 9.114], [4.246, 9.975, 0.936], [3.667, 7.797, 3.42], [0.051, 7.931, 7.216], [8.22, 8.962, 8.142], [1.816, 4.681, 1.014], [5.436, 5.041, 3.253], [7.905, 6.39, 3.556], [7.298, 2.006, 7.44], [8.837, 0.169, 2.727], [9.97, 4.727, 2.273], [5.006, 6.518, 1.066], [2.01, 4.712, 3.609], [4.846, 7.16, 8.45], [5.164, 9.004, 6.431], [1.509, 2.046, 4.261], [7.095, 5.124, 1.206], [9.251, 8.53, 4.211], [0.669, 10.049, 8.954], [1.166, 6.852, 2.353], [8.149, 7.131, 6.089], [9.083, 1.026, 10.086], [5.999, 5.116, 5.749], [2.881, 8.93, 7.899], [3.241, 0.967, 5.994], [0.042, 4.784, 7.708], [10.263, 6.149, 4.819], [4.637, 3.856, 1.057], [6.811, 2.901, 4.429], [2.664, 1.842, 0.672], [6.672, 1.979, 10.054], [8.513, 0.479, 5.293], [4.264, 3.35, 4.926], [1.562, 9.756, 1.55], [6.005, 4.011, 8.423], [7.305, 9.207, 0.659], [3.549, 6.971, 6.218], [8.759, 3.63, 9.586], [9.011, 6.947, 0.79], [4.873, 1.58, 8.073], [9.726, 3.219, 5.872], [1.412, 9.867, 4.836], [8.532, 6.423, 8.485], [2.016, 3.963, 6.246]], "Si": [[8.95, 6.985, 4.646], [1.112, 5.243, 2.402], [8.325, 9.872, 4.079], [5.689, 4.057, 4.544], [2.379, 0.672, 4.638], [4.144, 8.08, 7.303], [0.569, 3.533, 6.855], [8.282, 2.383, 0.044], [5.519, 5.074, 1.597], [8.902, 7.668, 7.49], [6.166, 2.4, 8.563]]}}, "run_times": ["a learned potential's quench at 7 K/ps in LAMMPS, 4 melts to a run, 4 runs (399 to 404 atoms): 4,509 to 4,638 s each on 4 vCPUs (AMD EPYC).", "a learned potential's quench of 6 small cells in LAMMPS (78 atoms): 289 s on 4 vCPUs (AMD EPYC).", "r²SCAN relaxation, 6 runs (78 to 81 atoms): 45 to 65 s each on 16 vCPUs (AMD EPYC, Intel Xeon).", "r²SCAN single point, 6 runs (78 to 81 atoms): 6 to 12 s each on 16 vCPUs (AMD EPYC).", "HSE06 single point, 6 runs (78 to 81 atoms): 15 to 79 s each on 16 vCPUs (AMD EPYC, Intel Xeon)."]}